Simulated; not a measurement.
{"formula": "Ba3As2S8", "space_group": "P2_1/c", "property": "effective masses", "method": {"name": "r²SCAN+rVV10 without spin–orbit coupling or phonons, as the bare bands' conductivity masses, averaged over each edge's carriers at 300 K", "program": "The DFT code and BoltzTraP2 26.3.1", "known_error": "In our tests against HSE06 with spin–orbit coupling, r²SCAN's mean masses were 8% off for the electrons of 12 semiconductors and 13% off for the holes of nine, which were mostly too light."}, "notes": ["A carrier's mass is the harmonic mean over directions.", "The distance to the next band is the least at one k-point, among the states within 0.1 eV of the edge.", "Values are capped at 50 mₑ. A heavier mass is only rough, and the interpolation's noise can make it far too light.", "The remaining notes are on the crystal's structure and ground state.", "The gap in r²SCAN+rVV10 is typically 20 to 30% too narrow, by our tests."], "caution": "The crystal's structure or ground state is in some doubt; see the notes after the results.", "values": {"electron_mass_mₑ": 0.72, "electron_masses_by_direction_mₑ": {"at 2° from the normal to the ab plane": 0.52, "along b": 0.68, "at 2° from a": 1.3}, "electron_density_of_states_mass_mₑ": 0.7, "effective_density_of_conduction_states_at_300_K_per_cm3": 1.5e+19, "conduction_bottom_at": "Γ", "distance_to_the_next_conduction_band_eV": 0.15, "hole_mass_mₑ": 1.2, "hole_masses_by_direction_mₑ": {"along b": 0.45, "along c": 3.2, "along a": "over 50"}, "hole_density_of_states_mass_mₑ": 1.8, "effective_density_of_valence_states_at_300_K_per_cm3": 6.3e+19, "valence_top_at": "Γ", "distance_to_the_next_valence_band_eV": 0.0}, "structure": {"cell": {"a": 17.508, "b": 6.679, "c": 11.896, "beta": 90.21}, "sites": [["Ba", "4e", 0.0731, 0.0171, 0.3288], ["Ba", "4e", 0.2467, 0.5621, 0.4727], ["Ba", "4e", 0.4259, 0.5126, 0.1519], ["As", "4e", 0.1412, 0.5138, 0.1673], ["As", "4e", 0.3581, 0.046, 0.3315], ["S", "4e", 0.0821, 0.5113, 0.3279], ["S", "4e", 0.0815, 0.733, 0.0651], ["S", "4e", 0.1206, 0.2242, 0.0932], ["S", "4e", 0.2457, 0.0811, 0.4039], ["S", "4e", 0.2539, 0.6317, 0.1998], ["S", "4e", 0.3764, 0.0495, 0.1518], ["S", "4e", 0.4091, 0.7287, 0.8961], ["S", "4e", 0.4268, 0.2119, 0.8988]], "relaxed_in": "r²SCAN+rVV10", "starting_structure": "a guess, made by putting other elements into another crystal's structure, and relaxing or resizing it with learned potentials"}, "ground_state": {"method": "r²SCAN+rVV10", "program": "dft", "energy_above_hull_meV_per_atom": 0, "magnetic_order": "none"}, "notes_on_the_results": {"notes": ["Holes, whose edge lies at Γ: 0.45 mₑ along b, 3.16 along c and 300 along a, with a harmonic mean of 1.17. Their density-of-states mass, with all bands and valleys, is 1.84 mₑ. At the edge's own wavevector, the next band lies 0.11 eV lower. Among the states within 0.1 eV of the edge, that vertical distance falls to zero.", "The remaining notes are on the crystal's structure and ground state.", "Learned potentials relaxed some other structures of this formula and put them higher, and DFT didn't calculate them, so one may still be lower."]}, "run_times": {"this_property": ["r²SCAN+rVV10 single point with band energies, 6 runs (52 atoms, 8 k-points): from 11 s (bands at 5 k-points) to 9.6 min (bands at 320 k-points) on 16 vCPUs, summing to 22 min.", "BoltzTraP2, band interpolation and Boltzmann transport (52 atoms, 18 bands, 265 irreducible k-points): 6 s on 4 vCPUs (AMD EPYC).", "Together these used 5.8 vCPU-hours."]}}